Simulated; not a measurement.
{"material": "amorphous Si₅₅Y₄₅ oxynitride with 19% N", "family": "silicate, aluminate and oxynitride glasses", "design": {"Al": 0, "Mg": 0, "Sr": 0, "La": 0, "Y": 45, "Sc": 0, "Ta": 0, "Ti": 0, "nitrogen": 19}, "nominal_atomic_percent": {"Si": 20.98, "Y": 17.17, "O": 50.1, "N": 11.75}, "method": "One small cell of this glass, which a learned potential quenched from the melt. r²SCAN in the DFT code relaxed the atoms without spin, in a cell whose volume the potential had set, and HSE06 was run on the result. A gap lies between a cell's highest filled and lowest empty levels at Γ, so tail and defect states count. The formation energy is from the elements' crystals and O₂ and N₂ molecules, with no correction. The quench is many orders of magnitude faster than any real melt's, and the glass has no hydrogen or pores, so a deposited film may be denser or lighter. This composition may crystallise, unmix or lose nitrogen when it is really melted.", "check_against_measurements": "None of these values has been checked against measurements.", "atoms_in_the_cell": {"N": 10, "O": 40, "Si": 17, "Y": 14}, "shows_crystalline_order": false, "formation_energy_ev_per_atom": -2.938, "r2scan_gap_ev": 3.953, "hse06_gap_ev": 4.9, "relaxation": {"converged": true, "steps": 6, "energy_change_ev": -0.088, "largest_force_left_ev_per_angstrom": 0.024}, "structure_from_the_learned_potential": {"cubic_cell_side_angstrom": 10.222, "positions_angstrom": {"N": [[8.751, 6.09, 7.139], [5.122, 4.005, 6.856], [1.363, 6.543, 2.258], [9.387, 4.526, 2.465], [9.434, 8.4, 1.684], [0.956, 2.751, 3.624], [9.577, 6.876, 4.045], [3.437, 3.369, 9.01], [8.012, 5.363, 9.857], [9.186, 9.937, 9.474]], "O": [[5.526, 7.375, 4.941], [5.306, 5.83, 9.508], [3.781, 9.419, 9.791], [0.896, 3.087, 10.072], [5.08, 0.597, 3.131], [2.581, 0.788, 3.823], [7.648, 9.044, 3.62], [1.301, 9.279, 0.351], [7.448, 7.935, 8.556], [4.096, 7.317, 1.948], [7.466, 5.302, 4.533], [2.537, 6.091, 10.207], [6.71, 1.814, 1.418], [8.948, 9.082, 6.72], [6.177, 3.316, 9.278], [2.903, 2.854, 5.568], [6.748, 1.496, 5.785], [8.463, 2.631, 4.23], [1.796, 8.883, 7.986], [1.977, 1.077, 8.985], [3.314, 8.685, 5.431], [3.346, 4.84, 2.309], [7.094, 0.295, 8.194], [2.866, 1.794, 1.115], [1.167, 8.973, 3.479], [4.454, 7.377, 7.534], [0.065, 4.222, 5.916], [5.684, 9.39, 6.415], [0.905, 4.999, 8.211], [9.821, 7.252, 9.489], [7.424, 6.668, 2.476], [5.981, 4.502, 1.454], [1.199, 6.599, 6.158], [3.543, 5.286, 5.023], [4.904, 1.436, 7.751], [1.025, 1.106, 5.971], [8.778, 2.646, 7.918], [6.72, 8.776, 1.075], [5.14, 3.488, 4.1], [9.368, 1.703, 1.968]], "Si": [[4.235, 3.853, 5.426], [0.135, 5.585, 6.866], [2.394, 2.419, 9.912], [8.295, 9.378, 8.179], [8.537, 5.692, 3.331], [8.418, 6.541, 8.739], [6.063, 0.651, 6.945], [2.876, 6.235, 1.57], [9.572, 2.95, 3.079], [7.768, 8.277, 2.167], [9.96, 8.721, 0.084], [6.42, 4.801, 10.13], [4.66, 8.116, 6.132], [4.886, 3.019, 8.209], [2.308, 9.682, 9.254], [0.309, 7.706, 2.88], [1.838, 1.869, 4.769]], "Y": [[3.296, 5.594, 8.207], [3.807, 9.21, 3.36], [5.344, 8.006, 9.806], [7.153, 0.98, 3.449], [1.109, 8.919, 5.989], [8.055, 1.776, 9.966], [5.329, 5.673, 3.322], [7.705, 3.572, 6.117], [4.781, 2.602, 2.021], [0.237, 5.206, 0.361], [1.454, 5.078, 4.149], [1.121, 0.743, 2.13], [0.616, 2.667, 7.618], [7.795, 7.553, 5.452]]}}, "structure_relaxed_by_dft": {"cubic_cell_side_angstrom": 10.222, "positions_angstrom": {"N": [[8.769, 6.079, 7.145], [5.094, 4.008, 6.87], [1.351, 6.529, 2.247], [9.407, 4.547, 2.462], [9.442, 8.421, 1.688], [0.933, 2.727, 3.595], [9.581, 6.894, 4.035], [3.443, 3.37, 9.037], [7.99, 5.382, 9.86], [9.183, 9.935, 9.478]], "O": [[5.533, 7.389, 4.945], [5.28, 5.844, 9.548], [3.782, 9.422, 9.763], [0.916, 3.08, 10.084], [5.086, 0.594, 3.174], [2.589, 0.807, 3.789], [7.661, 9.05, 3.613], [1.304, 9.279, 0.344], [7.466, 7.936, 8.536], [4.085, 7.305, 1.967], [7.488, 5.305, 4.533], [2.507, 6.085, 10.211], [6.687, 1.774, 1.436], [8.97, 9.091, 6.712], [6.18, 3.323, 9.29], [2.86, 2.894, 5.539], [6.767, 1.513, 5.812], [8.447, 2.65, 4.215], [1.77, 8.882, 7.987], [1.982, 1.077, 8.968], [3.305, 8.669, 5.421], [3.331, 4.829, 2.307], [7.1, 0.282, 8.191], [2.865, 1.752, 1.109], [1.174, 8.978, 3.483], [4.462, 7.387, 7.538], [0.03, 4.209, 5.913], [5.656, 9.42, 6.399], [0.931, 4.966, 8.186], [9.828, 7.252, 9.49], [7.434, 6.673, 2.471], [5.982, 4.482, 1.464], [1.197, 6.577, 6.137], [3.559, 5.308, 5.016], [4.92, 1.436, 7.784], [1.038, 1.09, 5.95], [8.793, 2.645, 7.947], [6.726, 8.77, 1.075], [5.135, 3.491, 4.106], [9.345, 1.74, 1.93]], "Si": [[4.223, 3.867, 5.427], [0.144, 5.569, 6.86], [2.404, 2.401, 9.914], [8.31, 9.383, 8.171], [8.546, 5.71, 3.328], [8.427, 6.542, 8.737], [6.066, 0.66, 6.957], [2.877, 6.227, 1.569], [9.549, 2.966, 3.064], [7.774, 8.28, 2.164], [9.965, 8.72, 0.085], [6.401, 4.811, 10.144], [4.654, 8.121, 6.132], [4.886, 3.021, 8.228], [2.303, 9.686, 9.243], [0.319, 7.713, 2.872], [1.833, 1.862, 4.751]], "Y": [[3.296, 5.587, 8.223], [3.801, 9.216, 3.353], [5.374, 8.027, 9.777], [7.143, 0.974, 3.489], [1.108, 8.898, 5.997], [8.03, 1.752, 10.006], [5.329, 5.667, 3.315], [7.777, 3.589, 6.13], [4.755, 2.576, 2.043], [0.259, 5.187, 0.363], [1.463, 5.054, 4.12], [1.091, 0.768, 2.135], [0.616, 2.653, 7.614], [7.802, 7.552, 5.46]]}}, "run_times": ["a learned potential's quench at 7 K/ps in LAMMPS, 4 melts to a run, 4 runs (401 atoms): 3,188 to 3,821 s each on 4 vCPUs (AMD EPYC).", "a learned potential's quench of 6 small cells in LAMMPS (81 atoms): 214 s on 4 vCPUs (AMD EPYC).", "r²SCAN relaxation, 6 runs (79 to 81 atoms): 24 to 73 s each on 16 vCPUs (Intel Xeon).", "r²SCAN single point, 6 runs (79 to 81 atoms): 11 to 16 s each on 16 vCPUs (Intel Xeon).", "HSE06 single point, 6 runs (79 to 81 atoms): 21 to 47 s each on 16 vCPUs (Intel Xeon)."]}